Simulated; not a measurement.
{"property": "cleavage with guests", "host": "AlN", "host_structure": "wurtzite", "plane": "(1 0 -1 0)", "guest": "Fe on Al sites", "coverage": "1.62 per nm², which is 1 in 4 of the plane's own cells", "series": ["The cleavage of wurtzite AlN on (1 0 -1 0), with guests on Al sites, 1 in 4 cells", "The cleavage of wurtzite AlN on (1 0 -1 0), with Fe on Al sites"], "definition": "The guests lie in an ordered sheet at the cut. The work of separation is the energy to part the crystal at a cut, per unit area, and so is the sum of the two new faces' energies. The rigid one moves the two sides apart with no atom relaxed, and the traction is its slope with the opening. The relaxed work's change for each guest is the guest's energy on the new face less that in the crystal, which is the segregation energy in Rice and Wang's theory of embrittlement. A negative one weakens the crystal. The number of guests is fixed, as in a fast fracture, and every cell is neutral. The relaxed work takes them from their lowest form in the crystal to their lowest on a face, and the rigid one parts the crystal as it has relaxed around them. The rigid values are those of one cut. The cut one layer further along, or one that leaves the guests on the other half, can be weaker. Other defects of the same atoms in the crystal, such as an interstitial guest beside a vacancy, weren't searched, and may be lower. The z axis is the plane's normal, so a slab's upper face is (1 0 -1 0).", "method": "r²SCAN in VASP 6.6.1 (a patched build), on 64 sites that are 10.8 Å thick, in a cell of 7.96 × 7.96 Å at 77°, with about 12.5 Å of vacuum once they're apart. The learned potential PET-MAD ranked the plane's cuts, of which r²SCAN's lowest was taken, and searched the clean faces for a reconstruction in this cell. It then relaxed the guest from the faces' outermost Al sites, and from each sort of Al site in the crystal, in 59 relaxations. r²SCAN relaxed the lowest forms, and every value and structure here is DFT's. In the crystal the plane's lattice and the cell's lean were held, and its height relaxed on the coarser mesh, so the traction at no opening isn't quite zero. The guest started from 9 and 3 μB, which VASP spreads over all its valence electrons, so that its d shell gets under half. Proposed forms in which a layer peels off were left out, since in a metastable crystal they begin another phase. So were clean faces on which the search's heat or hard shakes had put an atom on another element's site, or sunk one metal below another, which takes diffusion. The slab's middle, with 16 of its atoms, was held as in the crystal. The rest was relaxed on 8 k-points, and the energy is on 25 k-points, with Gaussian smearing of 0.1 eV and, where its faces differ, a dipole correction. A relaxation had that only if the slab has a gap and its two vacuum levels differ by over 1 eV. The closed cell has the same points in the plane, and its cut was opened by lengthening its third vector, with fewer points along that as it opens. All values are from plane waves to 600 eV and the PAW datasets Al, N_GW_new and Fe_sv_GW. Stresses were corrected for the basis's Pulay stress. Moments, parallel on each face, were tried on the atoms that lose bonds, in the rigid cut and in any low slab with a gap under 0.6 eV. A magnetic state is given if it's over 4 meV lower, so where moments are just setting in, a traction can be too high by a few per cent of the peak. PBEsol and r²SCAN+rVV10 repeated the key energies, and the traction at r²SCAN's peak, as single points on its structures, strained to their own lattices, but for r²SCAN+rVV10, which is on r²SCAN's. HSE06 repeated the relaxed work on the unstrained structures and 4 k-points, with r²SCAN's change to the finer mesh added. The other functionals had the starting moments of r²SCAN's magnetic states, and tried no others. Bader's charges are from critic2. Neighbours are listed out to 2.30 Å, or to 1.22 times the nearest one's distance if that is more, and gaps are those on the k-mesh. There is no spin–orbit coupling, zero-point motion or temperature.", "known_errors": "Values of this sort haven't been checked against measurements. In a few tests, a finer k-mesh, a thicker slab or single points in a second code, our DFT code, moved a guest's change in the relaxed work by about 0.01 eV, or under 1% of its cell's work. A harder search of 9 random cases moved none by over 0.01 eV. Those forms are included, but a face, or a guest on a site, may have a lower one too. The changes in the rigid work and the traction depend far more on the guest's form, and on how it lies to the cut: with N in AlN, two equally low forms give the first as 0.0 and −1.0 eV. ", "doubts": ["Some of these results are doubtful; see the notes after them."], "change_in_the_relaxed_work_eV_per_guest": {"r2SCAN": -0.59, "PBEsol": -0.73, "r2SCAN+rVV10": -0.59, "HSE06": -0.56}, "agreement_on_that_change": "The methods agree on the sign. They span 0.17 eV, or 28% of their mean size.", "change_in_the_relaxed_work_percent": {"r2SCAN": -3.2, "PBEsol": -4.0, "r2SCAN+rVV10": -2.9, "HSE06": -3.1}, "change_in_the_rigid_work_eV_per_guest": {"r2SCAN": -0.89, "PBEsol": -0.85, "r2SCAN+rVV10": -0.86}, "change_in_the_peak_traction_percent": {"r2SCAN": -3.2, "PBEsol": -3.1, "r2SCAN+rVV10": -3.1}, "agreement_on_the_traction's_change": "The methods agree on the sign. They span 0.1 percentage points, or 3% of their mean size.", "relaxed_work_of_separation_J_per_m2": {"with_guests": {"r2SCAN": 4.69, "PBEsol": 4.5, "r2SCAN+rVV10": 5.09, "HSE06": 4.53}, "clean": {"r2SCAN": 4.84, "PBEsol": 4.69, "r2SCAN+rVV10": 5.24, "HSE06": 4.67}}, "peak_traction_GPa": {"with_guests": {"r2SCAN": 43.1, "PBEsol": 40.8, "r2SCAN+rVV10": 44.0}, "clean": {"r2SCAN": 44.5, "PBEsol": 42.1, "r2SCAN+rVV10": 45.3}}, "cut": {"bonds_broken_in_the_cell": "8 Al–N of 1.89 Å", "outermost_atoms": "4 Al + 4 N on both faces", "gap_between_its_atomic_planes_ang": 1.79}, "perfect_crystal_r2SCAN": {"space_group": "P6_3mc (186)", "conventional_cell_to_which_the_indices_refer": {"a_ang": 3.105, "c_ang": 4.975, "gamma": 120.0}, "gap_eV": 4.93, "atoms": [{"element": "Al", "neighbours_ang": "3 N at 1.887, 1 N at 1.899", "bader_charge_e": 2.41}, {"element": "N", "neighbours_ang": "3 Al at 1.887, 1 Al at 1.899", "bader_charge_e": -2.41}]}, "guest_in_the_crystal_r2SCAN": {"distance_from_the_cut's_middle_ang": 0.9, "neighbours_ang": "3 N at 1.956, 1 N at 1.967", "bader_charge_e": 1.51, "moment_muB": 3.88, "expansion_along_the_normal_ang": 0.02, "gap_eV": 2.22, "starts_on_the_coarser_mesh": [{"start": "one of the search's, from 9 μB on the guest", "ended": "as the one given"}, {"start": "one of the search's, from 3 μB on the guest", "energy_eV": 0.0}, {"start": "a shake of the best", "energy_eV": 0.0}], "structure": {"cell_ang": [[6.21, -4.975, 0.0], [6.21, 4.975, 0.0], [0.0, 0.0, 10.778]], "atoms_ang": ["Al 0.000 0.003 0.909", "N 0.000 -1.895 0.903", "Al 1.554 -2.475 1.800", "N 1.557 -4.371 1.800", "Al 1.553 0.012 3.595", "N 1.551 -1.887 3.592", "Al 3.100 -2.477 4.490", "N 3.104 -4.375 4.491", "Al 3.106 0.010 6.284", "N 3.100 -1.887 6.278", "Al 4.652 -2.478 7.172", "N 4.656 -4.377 7.185", "Al 4.654 0.025 8.977", "N 4.603 -1.864 8.946", "N 6.210 -4.437 9.881", "Al 3.104 0.012 0.899", "N 3.104 -1.887 0.898", "Al 4.649 -2.478 1.808", "N 4.657 -4.376 1.800", "Al 4.657 0.010 3.593", "N 4.652 -1.888 3.599", "Al 6.210 -2.475 4.490", "N 6.210 -4.374 4.492", "Al 6.210 0.012 6.285", "N 6.210 -1.888 6.285", "Al 7.767 -2.478 7.172", "N 7.764 -4.377 7.185", "Al 7.766 0.025 8.977", "N 7.817 -1.864 8.946", "Al 9.323 -2.478 9.883", "N 9.312 -4.373 9.883", "Al 6.210 0.025 0.905", "N 6.210 -1.865 0.964", "Al 7.770 -2.478 1.808", "N 7.762 -4.376 1.800", "Al 7.763 0.010 3.593", "N 7.767 -1.888 3.599", "Al 9.319 -2.477 4.490", "N 9.315 -4.375 4.491", "Al 9.313 0.010 6.284", "N 9.319 -1.887 6.278", "Al 10.867 -2.475 7.181", "N 10.868 -4.372 7.180", "Al 10.858 0.001 8.976", "N 10.870 -1.896 8.977", "Al 12.419 -2.470 9.881", "N 12.419 -4.375 9.882", "Al 9.315 0.012 0.899", "N 9.315 -1.887 0.898", "Al 10.866 -2.475 1.800", "N 10.862 -4.371 1.800", "Al 10.867 0.012 3.595", "N 10.869 -1.887 3.592", "Al 12.419 -2.477 4.490", "N 12.419 -4.376 4.490", "Al 12.419 0.011 6.287", "N 12.419 -1.886 6.284", "Al 13.972 -2.475 7.181", "N 13.971 -4.372 7.180", "Al 13.980 0.001 8.976", "N 13.969 -1.896 8.977", "Al 15.516 -2.478 9.883", "N 15.527 -4.373 9.883", "Fe 6.210 -2.470 9.881"]}}, "guest_on_a_face_r2SCAN": {"face": "upper", "height_over_the_host's_outermost_atom_ang": 0.03, "neighbours_ang": "1 N at 1.814, 2 N at 1.939", "bader_charge_e": 1.4, "moment_muB": 3.76, "slab_gap_eV": 1.11, "ionisation_energy_of_the_highest_filled_level_which_may_be_a_surface_state_eV": {"upper_face": 5.01, "lower_face": 5.41}, "moment_muB_per_cell": 5.0, "starts_on_the_coarser_mesh": [{"start": "one of the search's, from 9 μB on the guest", "ended": "as the one given"}, {"start": "one of the search's, from 3 μB on the guest", "energy_eV": 0.09, "face": "upper", "height_over_the_host's_outermost_atom_ang": -0.19, "neighbours_ang": "1 N at 1.752, 2 N at 1.873", "moment_muB": 2.66}, {"start": "one of the search's, from 9 μB on the guest", "energy_eV": 0.61, "face": "upper", "height_over_the_host's_outermost_atom_ang": -0.74, "neighbours_ang": "2 N at 1.871, 1 N at 1.984, 1 N at 2.067", "moment_muB": 3.84}, {"start": "a shake of the best", "energy_eV": 0.0}], "structure": {"cell_ang": [[6.21, -4.975, 0.0], [6.21, 4.975, 0.0], [0.0, 0.0, 21.5]], "atoms_ang": ["Al -0.001 0.867 6.570", "N -0.001 -2.381 6.311", "Al 1.552 -1.790 7.029", "N 1.552 -4.873 7.106", "Al 1.552 -0.028 9.019", "N 1.551 -1.899 8.986", "Al 3.104 -2.476 9.835", "N 3.104 -4.375 9.835", "Al 3.104 0.011 11.628", "N 3.104 -1.887 11.628", "Al 4.666 -2.489 12.497", "N 4.658 -4.381 12.507", "Al 4.655 0.027 14.381", "N 4.619 -1.858 14.302", "N 6.209 -4.342 15.132", "Al 3.104 0.867 6.570", "N 3.104 -2.381 6.311", "Al 4.657 -1.790 7.029", "N 4.657 -4.873 7.106", "Al 4.657 -0.029 9.020", "N 4.657 -1.899 8.985", "Al 6.209 -2.476 9.835", "N 6.209 -4.375 9.835", "Al 6.209 0.011 11.628", "N 6.209 -1.887 11.628", "Al 7.752 -2.489 12.497", "N 7.760 -4.381 12.507", "Al 7.764 0.027 14.381", "N 7.799 -1.858 14.302", "Al 9.328 -2.606 14.947", "N 9.317 -4.355 15.158", "Al 6.209 0.867 6.571", "N 6.209 -2.381 6.311", "Al 7.761 -1.790 7.029", "N 7.761 -4.873 7.106", "Al 7.761 -0.029 9.020", "N 7.762 -1.899 8.985", "Al 9.314 -2.476 9.835", "N 9.314 -4.375 9.835", "Al 9.314 0.011 11.628", "N 9.314 -1.887 11.628", "Al 10.865 -2.489 12.477", "N 10.866 -4.376 12.505", "Al 10.849 0.044 14.366", "N 10.878 -1.858 14.320", "Al 12.419 -2.619 14.945", "N 12.419 -4.369 15.150", "Al 9.314 0.867 6.570", "N 9.314 -2.381 6.311", "Al 10.866 -1.790 7.029", "N 10.866 -4.873 7.106", "Al 10.866 -0.028 9.019", "N 10.867 -1.899 8.986", "Al 12.419 -2.476 9.835", "N 12.419 -4.375 9.835", "Al 12.419 0.011 11.628", "N 12.419 -1.887 11.628", "Al 13.972 -2.489 12.477", "N 13.972 -4.376 12.505", "Al 13.989 0.044 14.366", "N 13.960 -1.858 14.320", "Al 15.510 -2.606 14.947", "N 15.521 -4.355 15.158", "Fe 6.209 -2.529 15.185"]}}, "clean_slab_r2SCAN": {"slab_gap_eV": 3.51, "ionisation_energy_of_the_highest_filled_level_which_may_be_a_surface_state_eV": 5.92, "largest_move_from_the_crystal's_sites_ang": 0.91}, "rigid_opening_with_guests_r2SCAN": {"columns": ["opening_ang", "energy_J_per_m2", "traction_GPa", "gap_eV", "largest_moment_muB"], "rows": ["0 | 0.0 | 0.0 | 2.22 | 3.88", "0.25 | 0.562 | 37.0 | 2.07 | 3.9", "0.45 | 1.384 | 43.1 | 1.94 | 3.9", "0.65 | 2.23 | 40.8 | 1.76 | 3.89", "0.9 | 3.165 | 33.7 | 1.55 | 3.87", "1.4 | 4.461 | 18.8 | 1.27 | 3.84", "2.2 | 5.36 | 6.0 | 1.08 | 3.8", "apart | 5.773 | – | 1.02 | 3.77"]}, "rigid_opening_clean_r2SCAN": {"columns": ["opening_ang", "energy_J_per_m2", "traction_GPa", "gap_eV"], "rows": ["0 | 0.0 | 0.0 | 4.93", "0.25 | 0.578 | 38.1 | 4.64", "0.45 | 1.426 | 44.5 | 4.35", "0.65 | 2.302 | 42.3 | 4.01", "0.9 | 3.273 | 35.0 | 3.47", "1.4 | 4.626 | 19.7 | 2.49", "2.2 | 5.569 | 6.28 | 1.83", "apart | 6.005 | – | 1.73"]}, "notes_on_the_results": {"doubts": ["The clean slab's relaxation reaches its held middle, whose bonds changed by up to 1.4% and whose forces reach 0.5 eV/Å. So a thicker slab may give a lower work."]}, "run_times": ["r²SCAN relaxation of the crystal, in VASP (4 atoms): 196 s on 16 vCPUs (AMD EPYC).", "a search of cuts and their faces on the learned potential PET-MAD (16 atoms): 125 s on 16 vCPUs (AMD EPYC).", "r²SCAN relaxation of a slab, in VASP, 2 runs (16 atoms): 266 to 466 s each on 16 vCPUs (AMD EPYC).", "r²SCAN relaxation of a slab, from a shake, in VASP (16 atoms): 495 s on 16 vCPUs (AMD EPYC).", "a search of faces in a wider cell on the learned potential PET-MAD (64 atoms): 728 s on 16 vCPUs (AMD EPYC).", "r²SCAN relaxation of a slab, in VASP, 4 runs (64 atoms): 514 to 3,739 s each on 32 vCPUs (AMD EPYC, Intel Xeon).", "r²SCAN relaxation of a slab, from a shake, in VASP, 2 runs (64 atoms): 3,185 to 3,745 s each on 32 vCPUs (AMD EPYC).", "a search of a guest's sites on the learned potential PET-MAD (64 atoms): 370 s on 16 vCPUs (AMD EPYC).", "r²SCAN single point of the closed cell, in VASP, 5 runs (64 atoms): 88 to 1,320 s each on 32 vCPUs (AMD EPYC, Intel Xeon).", "r²SCAN single point of a slab, in VASP, 6 runs (64 atoms): 296 to 4,510 s each on 32 vCPUs (AMD EPYC).", "r²SCAN single point of a partly opened cut, in VASP, 12 runs (64 atoms): 334 to 4,048 s each on 32 vCPUs (AMD EPYC, Intel Xeon).", "PBEsol relaxation of the crystal, in VASP (4 atoms): 38 s on 16 vCPUs (AMD EPYC).", "PBEsol single point of the closed cell, in VASP, 2 runs (64 atoms): 258 to 1,148 s each on 32 vCPUs (AMD EPYC).", "PBEsol single point of a slab, in VASP, 4 runs (64 atoms): 474 to 2,118 s each on 32 vCPUs (AMD EPYC).", "PBEsol single point of a partly opened cut, in VASP, 2 runs (64 atoms): 343 to 788 s each on 32 vCPUs (AMD EPYC, Intel Xeon).", "r²SCAN+rVV10 single point of the closed cell, in VASP, 2 runs (64 atoms): 637 to 1,450 s each on 32 vCPUs (AMD EPYC).", "r²SCAN+rVV10 single point of a slab, in VASP, 4 runs (64 atoms): 865 to 2,925 s each on 32 vCPUs (AMD EPYC, Intel Xeon).", "r²SCAN+rVV10 single point of a partly opened cut, in VASP, 2 runs (64 atoms): 528 to 2,113 s each on 32 vCPUs (AMD EPYC, Intel Xeon).", "HSE06 single point of the closed cell, in VASP, 2 runs (64 atoms): 988 to 8,323 s each on 32 vCPUs (AMD EPYC).", "HSE06 single point of a slab, in VASP, 2 runs (64 atoms): 2,573 to 8,785 s each on 32 vCPUs (AMD EPYC).", "r²SCAN trial of moments, in VASP, 5 runs (64 atoms): 1,017 to 1,828 s each on 32 vCPUs (AMD EPYC).", "r²SCAN relaxation of the crystal with its guest, in VASP, 2 runs (64 atoms): 1,594 to 2,261 s each on 32 vCPUs (AMD EPYC, Intel Xeon).", "r²SCAN relaxation of the crystal with its guest, from a shake, in VASP (64 atoms): 3,938 s on 32 vCPUs (AMD EPYC)."]}